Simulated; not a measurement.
{"property": "how strain changes a point defect's energies", "host": "wurtzite AlN", "formula": "AlN", "defect": "S on a site of N paired with a vacancy of Al", "symbol": "S_N–v_Al", "method": "Plane-wave PAW DFT, in a supercell of 300 sites with one k-point at Γ, Gaussian smearing of 0.01 eV and no symmetry, at 0 K and without vibrations, dispersion or spin–orbit coupling. Each charge starts from its own lowest site, structure and spin, which a search of many sites, rebonded shapes and random moves had found in r²SCAN and HSE06, without strain and with an older build. HSE06 relaxed the atoms to 0.005 eV/Å without strain, and to 0.01 at each strain of the series. DD-r²SCAN and r²SCAN each moved the atoms again, without strain. Each method has its own lattice and elastic constants, and its cutoff's middle is 510 eV in HSE06, 570 eV in DD-r²SCAN and 570 eV in r²SCAN. DD-r²SCAN is a dielectric-dependent global hybrid on r²SCAN, whose 23.6% of exact exchange is the inverse of r²SCAN's optical permittivity. G₀W₀ gives only the slope of the host's gap, on r²SCAN's orbitals and lattice and among 6×6×2 k-points, and warned that its gap or screening isn't converged. Each relaxed cell was searched for lower electronic states, with an open shell's net spin held. A strained one starts from the unstrained structure and magnetic order, so another form may come lower under strain. Dipoles come from the stress less the perfect supercell's, averaged over the defect's own symmetry. Charged formation energies have Kumagai and Oba's correction, with r²SCAN's static permittivity and its slope in the strain. Their dipoles take the band edge's own slope, in place of the program's estimated offset.", "known_error": "Against measurements, and as a share of their mean size, HSE06 missed the volumes of 12 dopants in Si, Ge, GaAs and diamond by 20% on average, the pressure shifts of 16 levels in Si, Ge, GaAs and InP by 19%, and the traceless dipoles of 6 defects in Si and diamond by 26%, with every clear sign right. Most of those levels' shifts are largely the band's own. No other host was checked, and so no oxide or nitride.", "definitions": "Strain and stress are positive in tension. The conventional cell's a lies along x and its b in the plane of x and y, and tensors are listed as xx, yy, zz, yz, xz and xy. The elastic dipole is minus the formation energy's slope in the strain, with the atoms' chemical potentials fixed. The relaxation volume is that energy's slope in the pressure, where 1 Å³ is 6.24 meV/GPa. It's the crystal's change of volume at a fixed number of sites. An atom's listed neighbours are only its nearest, and may leave out bonds that are over about a tenth longer. So these volumes and the series leave out the new site that a vacancy's atom may take elsewhere, which its formation volume and enthalpy would include. A charged defect's values depend on where its electrons go, and have the Fermi level tied to the valence band's top unless they name the conduction band. Where a strain splits either edge, dipoles and slopes take its mean, while the series takes the highest valence state and the lowest conduction one. Under biaxial strain the crystal is a film on the named plane with a free face, and under uniaxial stress a bar along the named direction with free sides, both by linear elasticity. Slopes are for the printed orientation under each equivalent plane or direction. The series takes at each sign the one that lowers the energy most, as if the defect could turn. Each charge is oriented and turned by itself, so the difference of two charges' printed slopes needn't be a level's. The values hold only for the printed form and its copies under the host's symmetry. Any form on an unlike site or along an unlike bond (basal instead of along c, or the reverse) wasn't strained, though it can lie close in energy and have slopes of the other sign.", "notes": ["By the search it can also take the charge +1, at which it wasn't strained."], "host_crystal": {"space_group": "P6_3mc", "a_b_c_Å": {"HSE06": [3.105, 3.105, 4.968], "DD-r²SCAN": [3.094, 3.094, 4.951], "r²SCAN": [3.107, 3.107, 4.979]}, "volume_per_atom_Å3": {"HSE06": 10.37, "DD-r²SCAN": 10.26, "r²SCAN": 10.41}, "bulk_modulus_GPa": {"HSE06": 212, "DD-r²SCAN": 220, "r²SCAN": 210}, "elastic_constants_in_HSE06_GPa": {"C11": 406, "C12": 140, "C13": 110, "C33": 381, "C44": 123, "C66": 133}, "band_gap_eV": {"HSE06": 5.62, "DD-r²SCAN": 6.79, "r²SCAN": 4.91}, "gap_under_pressure_meV_per_GPa": {"HSE06": 43.7, "DD-r²SCAN": 43.8, "r²SCAN": 42.1, "G₀W₀": 47.5}, "dipole_to_add_per_unit_charge_for_the_conduction_band_in_HSE06_eV": [12.2, 12.2, 4.4, 0.0, 0.0, 0.0]}, "states": [{"charge": 0, "net_spin_μB": 2, "structure_in_HSE06": {"point_group_within_0.04_Å": "m", "in_words": "One S has 3 Al at 2.24 to 2.25 Å, and lies 0.44 Å from a site of N, which in the perfect crystal has 4 neighbours at a mean 1.89 Å. A site of Al, which in the perfect crystal has 4 neighbours at a mean 1.89 Å, is empty, with 1 S at 1.45 Å and 3 N at 2.16 to 2.22 Å from its middle. The host's other largest moves are N by 0.32 Å. The largest moments, in μB, are 0.71 on N and 0.71 on N.", "nearest_atoms_Å": ["S -0.59 -0.34 -0.25", "N 2.36 -0.69 -0.45", "N 0.59 2.39 -0.45", "N 0.60 0.35 2.46", "Al -0.93 -2.48 0.32", "Al -0.93 -0.54 -2.46", "Al -2.62 0.44 0.32"]}, "Bader_charges_and_volumes_in_HSE06": "S -1.57 e and 24.9 Å³; the perfect host's Al +2.48 e and 3.7 Å³; the perfect host's N -2.48 e and 17.0 Å³", "elastic_dipole_eV": {"HSE06": [11.7, 13.6, 16.8, -0.8, -1.4, -1.6], "DD-r²SCAN": [12.3, 14.2, 17.5, -0.9, -1.5, -1.7], "r²SCAN": [11.5, 13.3, 16.6, -0.7, -1.2, -1.5]}, "relaxation_volume_Å3": {"HSE06": 10.8, "DD-r²SCAN": 10.8, "r²SCAN": 10.7}, "slopes_of_the_formation_energy": {"meV_per_%_of_biaxial_strain": {"(0 0 1)": {"HSE06": -156, "DD-r²SCAN": -166, "r²SCAN": -157}}, "meV_per_%_of_strain_under_uniaxial_stress": {"[1 0 0], [1 1 0]": {"HSE06": -43, "DD-r²SCAN": -47, "r²SCAN": -44}, "[0 1 0]": {"HSE06": -80, "DD-r²SCAN": -84, "r²SCAN": -79}}}}, {"charge": -1, "net_spin_μB": 1, "structure_in_HSE06": {"point_group_within_0.04_Å": "1", "in_words": "One S has 3 Al at 2.20 to 2.24 Å, and lies 0.41 Å from a site of N, which in the perfect crystal has 4 neighbours at a mean 1.89 Å. A site of Al, which in the perfect crystal has 4 neighbours at a mean 1.89 Å, is empty, with 1 S at 1.48 Å and 3 N at 2.11 to 2.31 Å from its middle. The host's other largest moves are N by 0.41 Å. The largest moments, in μB, are 0.71 on N.", "nearest_atoms_Å": ["S -0.60 0.37 -0.24", "N 0.61 -2.37 -0.43", "N 2.37 0.67 -0.46", "Al -0.94 2.48 0.31", "Al -2.60 -0.46 0.31", "Al -0.91 0.51 -2.46", "N 0.60 -0.36 2.54"]}, "Bader_charges_and_volumes_in_HSE06": "S -1.61 e and 24.7 Å³", "elastic_dipole_eV": {"HSE06": [15.9, 20.2, 8.9, 1.0, -1.8, -0.1], "DD-r²SCAN": [16.5, 21.0, 9.4, 1.1, -1.8, -0.1], "r²SCAN": [15.7, 19.6, 8.8, 1.1, -1.7, -0.4]}, "relaxation_volume_Å3": {"HSE06": 11.1, "DD-r²SCAN": 11.1, "r²SCAN": 11.0}, "relaxation_volume_with_the_Fermi_level_at_the_conduction_band_Å3": {"HSE06": 4.1, "DD-r²SCAN": 4.1, "r²SCAN": 4.2}, "slopes_of_the_formation_energy": {"meV_per_%_of_biaxial_strain": {"(0 0 1)": {"HSE06": -309, "DD-r²SCAN": -322, "r²SCAN": -305}}, "meV_per_%_of_strain_under_uniaxial_stress": {"[1 0 0]": {"HSE06": -82, "DD-r²SCAN": -86, "r²SCAN": -84}, "[1 1 0]": {"HSE06": -122, "DD-r²SCAN": -128, "r²SCAN": -117}, "[0 1 0]": {"HSE06": -125, "DD-r²SCAN": -130, "r²SCAN": -125}}}}, {"charge": -2, "net_spin_μB": 0, "structure_in_HSE06": {"point_group_within_0.1_Å": "m", "in_words": "One S has 3 Al at 2.20 to 2.24 Å, and lies 0.39 Å from a site of N, which in the perfect crystal has 4 neighbours at a mean 1.89 Å. A site of Al, which in the perfect crystal has 4 neighbours at a mean 1.89 Å, is empty, with 1 S at 1.50 Å, 2 N at 2.13 Å and 1 N at 2.38 Å from its middle. The host's other largest moves are N by 0.49 Å.", "nearest_atoms_Å": ["S -0.62 0.36 -0.23", "N 0.62 -2.38 -0.44", "N 2.37 0.66 -0.44", "Al -2.59 -0.45 0.29", "Al -0.91 2.47 0.29", "Al -0.88 0.51 -2.45", "N 0.61 -0.35 2.61"]}, "Bader_charges_and_volumes_in_HSE06": "S -1.63 e and 24.6 Å³", "elastic_dipole_eV": {"HSE06": [23.9, 25.0, 1.3, 1.0, -1.8, 0.9], "DD-r²SCAN": [24.8, 25.9, 1.6, 1.1, -1.9, 1.0], "r²SCAN": [23.5, 24.7, 0.9, 1.1, -1.9, 1.0]}, "relaxation_volume_Å3": {"HSE06": 11.9, "DD-r²SCAN": 11.9, "r²SCAN": 11.8}, "relaxation_volume_with_the_Fermi_level_at_the_conduction_band_Å3": {"HSE06": -2.1, "DD-r²SCAN": -2.1, "r²SCAN": -1.7}, "slopes_of_the_formation_energy": {"meV_per_%_of_biaxial_strain": {"(0 0 1)": {"HSE06": -481, "DD-r²SCAN": -498, "r²SCAN": -477}}, "meV_per_%_of_strain_under_uniaxial_stress": {"[1 0 0], [0 1 0]": {"HSE06": -164, "DD-r²SCAN": -170, "r²SCAN": -163}, "[1 1 0]": {"HSE06": -185, "DD-r²SCAN": -192, "r²SCAN": -185}}}}], "levels": [{"transition": "(0/-1)", "above_the_valence_band_eV": {"HSE06": 2.05, "DD-r²SCAN": 2.64, "r²SCAN": 1.54}, "growth_of_its_distance_from_the_valence_band_meV_per_GPa": {"HSE06": 2, "DD-r²SCAN": 2, "r²SCAN": 2}, "growth_of_its_distance_from_the_conduction_band_meV_per_GPa": {"HSE06": 42, "DD-r²SCAN": 42, "r²SCAN": 40}}, {"transition": "(-1/-2)", "above_the_valence_band_eV": {"HSE06": 2.49, "DD-r²SCAN": 3.09, "r²SCAN": 1.99}, "growth_of_its_distance_from_the_valence_band_meV_per_GPa": {"HSE06": 5, "DD-r²SCAN": 5, "r²SCAN": 5}, "growth_of_its_distance_from_the_conduction_band_meV_per_GPa": {"HSE06": 38, "DD-r²SCAN": 39, "r²SCAN": 37}}], "agreement_of_the_methods": "Each of the defect's volumes and slopes has 3 methods. Of the 18 that aren't close to zero, they agree on every sign, and their range is a median 4% of the largest size. They agree on the order of the charges' volumes.", "series_in_HSE06": {"hydrostatic_pressure": {"volume_change_%": [-1.5, 0.0, 1.5], "pressure_GPa": [3.27, 0.0, -3.08], "band_gap_eV": [5.761, 5.623, 5.485], "charge_0": {"change_in_formation_energy_meV": [208, 0, -218], "mean_distance_from_S_to_its_3_nearest_Al_Å": [2.241, 2.246, 2.252], "mean_distance_from_an_empty_site_of_Al_to_its_neighbours_Å": [1.97, 1.999, 2.028]}, "charge_-1": {"change_in_formation_energy_meV": [213, 0, -223], "mean_distance_from_S_to_its_3_nearest_Al_Å": [2.22, 2.227, 2.233], "mean_distance_from_an_empty_site_of_Al_to_its_neighbours_Å": [1.988, 2.016, 2.043]}, "charge_-2": {"change_in_formation_energy_meV": [228, 0, -239], "mean_distance_from_S_to_its_3_nearest_Al_Å": [2.203, 2.211, 2.219], "mean_distance_from_an_empty_site_of_Al_to_its_neighbours_Å": [2.011, 2.037, 2.065]}, "(0/-1)_above_the_valence_band_eV": [2.054, 2.05, 2.044], "(-1/-2)_above_the_valence_band_eV": [2.501, 2.486, 2.471]}, "biaxial_strain_on_(0 0 1)": {"strain_%": [-2.0, -1.0, 0.0, 1.0, 2.0], "stress_GPa": [-10.51, -5.05, 0.0, 4.65, 8.92], "volume_change_per_unit_strain": 1.42, "band_gap_eV": [6.014, 5.84, 5.623, 5.405, 5.189], "rise_of_the_valence_top_beyond_its_mean_slope_meV": [28, -2, 0, -4, -15], "charge_0": {"change_in_formation_energy_meV": [233, 137, 0, -175, -384], "mean_distance_from_S_to_its_3_nearest_Al_Å": [2.241, 2.243, 2.246, 2.25, 2.256], "mean_distance_from_an_empty_site_of_Al_to_its_neighbours_Å": [1.928, 1.964, 1.999, 2.036, 2.075]}, "charge_-1": {"change_in_formation_energy_meV": [519, 295, 0, -323, -668], "mean_distance_from_S_to_its_3_nearest_Al_Å": [2.214, 2.22, 2.227, 2.234, 2.241], "mean_distance_from_an_empty_site_of_Al_to_its_neighbours_Å": [1.946, 1.98, 2.016, 2.052, 2.086]}, "charge_-2": {"change_in_formation_energy_meV": [852, 475, 0, -486, -978], "mean_distance_from_S_to_its_3_nearest_Al_Å": [2.193, 2.202, 2.211, 2.219, 2.228], "mean_distance_from_an_empty_site_of_Al_to_its_neighbours_Å": [1.972, 2.006, 2.037, 2.065, 2.091]}, "(0/-1)_above_the_valence_band_eV": [2.335, 2.207, 2.05, 1.902, 1.766], "(-1/-2)_above_the_valence_band_eV": [2.819, 2.667, 2.486, 2.323, 2.175]}, "uniaxial_stress_along_[1 0 0]_unless_another_is_named": {"strain_%": [-1.0, 0.0, 1.0], "stress_GPa": [-3.53, 0.0, 3.35], "volume_change_per_unit_strain": 0.51, "band_gap_eV": [5.698, 5.623, 5.544], "charge_0": {"direction": ["[1 0 0]", null, "[0 1 0]"], "change_in_formation_energy_meV": [35, 0, -86], "mean_distance_from_S_to_its_3_nearest_Al_Å": [2.246, 2.246, 2.249], "mean_distance_from_an_empty_site_of_Al_to_its_neighbours_Å": [1.987, 1.999, 2.014]}, "charge_-1": {"direction": ["[1 0 0]", null, "[0 1 0]"], "change_in_formation_energy_meV": [73, 0, -130], "mean_distance_from_S_to_its_3_nearest_Al_Å": [2.227, 2.227, 2.23], "mean_distance_from_an_empty_site_of_Al_to_its_neighbours_Å": [2.001, 2.016, 2.027]}, "charge_-2": {"direction": ["[1 0 0]", null, "[1 1 0]"], "change_in_formation_energy_meV": [159, 0, -190], "mean_distance_from_S_to_its_3_nearest_Al_Å": [2.208, 2.211, 2.214], "mean_distance_from_an_empty_site_of_Al_to_its_neighbours_Å": [2.027, 2.037, 2.049]}, "(0/-1)_above_the_valence_band_eV": [2.088, 2.05, 2.006], "(-1/-2)_above_the_valence_band_eV": [2.572, 2.486, 2.426]}}, "run_times": ["HSE06 relaxation and search for lower states of the perfect supercell, in the DFT code (300 atoms): 30 s on one H100.", "HSE06 relaxation and search for lower states, in the DFT code, 3 runs (299 atoms): 32 to 37 s each on one H100.", "HSE06 relaxations and searches for lower states under strain of the perfect supercell, in the DFT code, 5 runs (300 atoms): 50 to 97 s each on one H200.", "HSE06 relaxations and searches for lower states under strain, in the DFT code, 3 runs (299 atoms): 194 to 201 s each on one H100.", "DD-r²SCAN relaxation and search for lower states of the perfect supercell, in the DFT code (300 atoms): 43 s on one H200.", "DD-r²SCAN relaxation and search for lower states, in the DFT code, 3 runs (299 atoms): 43 to 67 s each on one H100.", "r²SCAN relaxation and search for lower states of the perfect supercell, in the DFT code (300 atoms): 66 s on 16 vCPUs (AMD EPYC).", "r²SCAN relaxation and search for lower states, in the DFT code, 3 runs (299 atoms): 130 to 276 s each on 16 vCPUs (AMD EPYC 9755, Intel Xeon 6975P-C)."]}